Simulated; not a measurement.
{"property": "energy of slip along a plane", "host": "Mo", "host_structure": "bcc", "slip": "slip by [0 0 1] on (1 1 0)", "series": ["The slip by [0 0 1] on (1 1 0) in bcc crystals", "Slip in bcc Mo"], "definition": "It's the generalised stacking-fault energy: the excess over the perfect crystal, for each unit of area, as the crystal above a plane slips on that below. Its highest value is the unstable fault energy, and isn't a dislocation's Peierls barrier. On the straight path the atoms and the cell relax only along the normal. Its second half mirrors its first. On the free path they also relax sideways, at right angles to the vector. No atom relaxes along the vector, and the plane keeps its smallest cell, so a lower route may exist.", "method": "r²SCAN in our DFT code, with plane waves and PAW, in a leaning periodic cell of 10 atoms with no vacuum, and one slip plane in its 22 Å. The learned potential PET-MAD mapped 121 shifts, up to 1.1 Å to either side of the straight path. Its lowest route gave the free path's starts. The plane waves faded out smoothly about a cutoff of 450 eV, with Gaussian smearing of 0.2 eV, and energies are taken to zero width. It was relaxed on 17×17×2 (generalised) k-points, and its energy is on 32×32×4 (generalised). Our DFT code's search for lower electronic states ran on each final structure, and included magnetic ones. PBEsol, RPBE and LDA repeated the highest points as single points on r²SCAN's structures, at 300, 300 and 300 eV. The structures were scaled by 0.993 for PBEsol, 1.008 for RPBE and 0.988 for LDA, which brings the pure host to that functional's own volume. As one of a random few per cent, r²SCAN's single points were repeated in VASP 6.6.1, at 520 eV and from our DFT code's moments, on the coarser mesh and with our DFT code's change to the finer one added. There is no spin–orbit coupling, and no vibration or temperature. Neighbours are listed out to 3.33 Å, or to 1.22 times the nearest one's distance if that is more.", "known_errors": "The energy of slip hasn't been checked against measurements. Cells half as long again moved six curves' tops by 0.3% on average. A search on a wider grid, with about four times the points, found no lower unbroken path for any of 20 curves drawn at random.", "geometry_r2SCAN": {"vector_in_the_printed_cells_ang": [-1.819, -2.573, 0.0], "its_length_ang": 3.151, "gap_between_the_atomic_planes_ang": 2.228}, "straight_path": {"highest_energy_mJ_per_m2": {"r2SCAN": 2667, "PBEsol": 2617, "RPBE": 2416, "LDA": 2610, "r2SCAN in VASP": 2649}, "agreement": "The methods agree on the sign. They span 251, or 10% of their mean size.", "its_share_of_the_vector": 0.5, "steepest_slope_r2SCAN_GPa": 26.78, "curve_r2SCAN": {"share_of_the_vector": [0.083, 0.167, 0.25, 0.333, 0.417, 0.5], "energy_mJ_per_m2": [172, 648, 1309, 1988, 2487, 2667], "restoring_stress_GPa": [12.85, 22.56, 26.71, 23.61, 13.49, 0.0], "expansion_along_the_normal_ang": [0.02, 0.09, 0.16, 0.23, 0.28, 0.3], "shortest_distance_across_the_plane_ang": ["Mo–Mo 2.61", "Mo–Mo 2.54", "Mo–Mo 2.51", "Mo–Mo 2.53", "Mo–Mo 2.55", "Mo–Mo 2.56"]}, "at_the_highest_point_r2SCAN": {"on_the_coarser_mesh_mJ_per_m2": 2683, "nearest_inequivalent_atoms": [{"element": "Mo", "height_ang": -3.5, "neighbours_ang": "4 Mo at 2.721, 4 Mo at 2.729, 4 Mo at 3.144, 2 Mo at 3.151", "bader_charge_e": 0.04}, {"element": "Mo", "height_ang": -1.28, "neighbours_ang": "1 Mo at 2.557, 2 Mo at 2.722, 4 Mo at 2.729, 2 Mo at 3.145, 2 Mo at 3.151", "bader_charge_e": -0.04}], "cell_ang": [[2.729, 0.0, 0.0], [-0.91, 2.573, 0.0], [-0.91, -1.286, 22.576]], "atoms_ang": ["Mo 0.910 1.286 1.108", "Mo 0.000 0.000 3.335", "Mo 0.910 1.286 5.565", "Mo 0.000 0.000 7.782", "Mo 0.910 1.286 10.003", "Mo 0.910 1.286 12.559", "Mo 0.000 0.000 14.780", "Mo 0.910 1.286 16.997", "Mo 0.000 0.000 19.227", "Mo 0.910 1.286 21.454"]}}, "free_path": "It leapt 2.2 Å sideways between two points, past a ridge that wasn't calculated, so it gives no barrier.", "perfect_crystal_r2SCAN": {"space_group": "Im-3m (229)", "unstrained_cell_to_which_the_indices_refer": {"a_ang": 3.151, "b_ang": 3.151, "c_ang": 3.151, "alpha": 90.0, "beta": 90.0, "gamma": 90.0}, "bulk_modulus_at_fixed_shape_and_sites_GPa": 272, "atoms": [{"element": "Mo", "neighbours_ang": "8 Mo at 2.729, 6 Mo at 3.151", "bader_charge_e": 0.0}]}, "run_times": ["r²SCAN relaxation of the perfect crystal, in our DFT code (1 atoms): 13 s on 8 vCPUs (AMD EPYC).", "a search of paths of slip on the learned potential PET-MAD (6 atoms): 16 s on 16 vCPUs (Intel Xeon).", "r²SCAN single points of the perfect crystal, in our DFT code (10 atoms): 81 s on 8 vCPUs (AMD EPYC).", "r²SCAN relaxations and single points along a slip, in our DFT code, 2 runs (10 atoms): 357 to 623 s each on 16 vCPUs (AMD EPYC).", "r²SCAN relaxations and single points along a slip, in our DFT code, in which at least one calculation stopped for want of memory (10 atoms): 2,985 s on 16 vCPUs (AMD EPYC).", "PBEsol search for the perfect crystal's volume, in our DFT code (1 atoms): 5 s on 8 vCPUs (AMD EPYC).", "PBEsol single points on r²SCAN's structures, in our DFT code (10 atoms): 96 s on 16 vCPUs (AMD EPYC).", "RPBE search for the perfect crystal's volume, in our DFT code (1 atoms): 6 s on 8 vCPUs (AMD EPYC).", "RPBE single points on r²SCAN's structures, in our DFT code (10 atoms): 113 s on 16 vCPUs (AMD EPYC).", "LDA search for the perfect crystal's volume, in our DFT code (1 atoms): 5 s on 8 vCPUs (AMD EPYC).", "LDA single points on r²SCAN's structures, in our DFT code (10 atoms): 91 s on 16 vCPUs (AMD EPYC)."]}